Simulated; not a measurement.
{"material": "Fm-3m Al(100) on Pnma YF₃(010)", "family": "metals on semiconductors and insulators", "design": {"substrate": "YF3", "film": "Al", "fit": 1}, "method": "One abrupt interface between two stoichiometric slabs in vacuum, at 0 K, with the film strained to the substrate. Indices are on the axes of each space group's standard setting. Each crystal was relaxed beforehand in r²SCAN+rVV10 in VASP. The learned potential PET-MAD ranked its faces and endings, and with D3 chose the arrangement, and but for magnetic metals and some other magnets set the film's thinning and inner displacements and each slab's far face, which DFT holds as they are. r²SCAN+rVV10 in our DFT code (PAW, 480 eV, dipole correction) relaxed up to 6 Å on each side of the interface, and the same atoms of each slab alone, for up to three pairs of endings. The values are those of the pair with the highest work of separation less the cost of its two cuts, which is the potential's less what the bare slabs gain in DFT. Band edges are those of the unstrained bulk crystals in HSE06, plus any spin–orbit shift from r²SCAN in VASP, lined up by the atoms' potentials in each slab's middle, and followed to the interface along any field there.", "check_against_measurements": {"summary": "The barriers were compared with published measurements on 249 pairs, whatever face was measured and with a pair's two barriers related by its measured gap, and were 0.45 eV off for electrons and 0.53 for holes (root mean square), with the largest misses on wide gaps. Their differences between two substrates under one metal beat predicting none, though for electrons only narrowly without the gaps of over 5 eV, but those between two metals on one substrate didn't: they were 0.44 eV off against 0.38, though 70% of those measured at 0.2 eV or more had the right sign. The works were compared with those of 62 pairs, mostly from liquid drops on ceramics or glass and then raised by 28% (the median by which the solid metals' calculated surface energies exceed their liquids' measured surface tensions), and were 0.76 J/m² too high on average, most of all on nitrides, SiC and diamond, and their differences were worse than predicting none (1.04 against 0.54 J/m²). The dipole is unchecked. Where two metals' barriers were calculated to differ by 0.65 eV or more, the measured difference was typically a third of that, so a ranking of metals is the calculation's, and may not hold in real contacts. The 25 electron barriers that were calculated at 0.6 eV or less, with 1.5 eV or more for holes, were 0.5 eV too low on average. About a fifth of the library was added after this comparison: most of its magnets, ordered alloys and semimetals, every crystal of over 24 atoms, and those with Pr, Nd or a noble gas. Eleven electron barriers with those metals, seven of them Cr's, were then 0.77 eV off, or 0.43 without Cr on BN, which was 2.2 eV too low. Three more were stopped unfinished.", "properties": {"electron barrier": {"bar": "missed, with an error in a change of substrate of 0.63 eV, against a bar of 0.40 and 1.31 for predicting no change", "least_change_taken_as_resolved": "0.65 eV"}, "hole barrier": {"bar": "missed, with an error in a change of substrate of 0.80 eV, against a bar of 0.40 and 1.71 for predicting no change", "least_change_taken_as_resolved": "0.8 eV"}}, "failed": {"a barrier's change between two metals on one substrate": "an error of 0.44 eV, against a bar of 0.40 and 0.38 for predicting no change", "work of separation": "an error in a change of 1.04 J/m², against a bar of 0.45 and 0.54 for predicting no change"}}, "warnings": ["Nothing tests how far the two crystals would react in time, or whether this interface could be grown. Other faces, endings or oxygen contents can give very different values."], "caution": "Some of these results are doubtful; see the notes after them.", "substrate": {"formula": "YF3", "space_group": "Pnma", "lattice_lengths_A": [6.37, 6.835, 4.34], "face": "(010)", "cells_in_the_ending": 1, "outer_planes_before_relaxing": "F₂, Y₂F₂ at 1.3 Å, F₂ at 2.6 Å", "on_the_relaxed_bare_face": "each element's outermost atom lies at a depth of 0.0 Å for F and 1.3 Å for Y", "hse06_gap_eV": 10.31, "r2scan_rvv10_gap_without_spin_orbit_coupling_eV": 8.72, "spin_orbit_coupling_included": true, "bare_ionisation_energy_eV": 10.78, "bare_electron_affinity_eV": 0.47}, "film": {"formula": "Al", "space_group": "Fm-3m", "lattice_lengths_A": [3.978, 3.978, 3.978], "face": "(100)", "cells_in_the_ending": 1, "outer_planes_before_relaxing": "Al, Al at 2.0 Å", "note": "The lattice lengths are the unstrained crystal's, and the bare levels the strained film's.", "bare_work_function_eV": 4.44}, "fit": "10 cells of Al(100) on 3 of YF₃(010), with [01-3] along [100], in 82.9 Å² and 204 atoms; the film is strained by +3.5% and +1.3% in the plane and −2.3% along its normal", "values": {"electron_barrier_eV": 3.09, "hole_barrier_eV": 7.22, "work_of_separation_J_per_m2": 0.22, "shortest_distance_across_A": 2.0, "interface_dipole_eV": 0.88}, "standard_errors": {}, "definitions": {"electron_barrier_eV": "The substrate's conduction edge less the Fermi level.", "hole_barrier_eV": "The Fermi level less the substrate's valence edge.", "work_of_separation_J_per_m2": "The energy to part the interface into two relaxed slabs, with the film still strained.", "shortest_distance_across_A": "The shortest distance between an atom of the substrate and one of the film.", "interface_dipole_eV": "How far joining raises the film's levels against the substrate's, from where a common vacuum level puts them."}, "search": ["the learned potential PET-MAD, with D3's dispersion, relaxed 32 placings, and has a work of separation of 0.38 J/m² for this one", "YF₃ ends, before relaxing and in one cell of its face, in F₂, Y₂F₂ at 1.3 Å, F₂ at 2.6 Å"], "other_endings": [], "bonding": "shortest distance across 2.00 Å (Al–F, the film's atom first); contacts within 1.17 times their covalent radii and 0.7 Å of both atoms' shortest: Al–F 3.6 per nm² at 2.00–2.04 Å", "structure": {"cell_A": [[0.0, 6.37, 0.0], [-13.019, 0.0, 0.0], [0.0, 0.0, 46.08]], "symbols": "F F Y Y F F F F F F Y Y F F F F F F Y Y F F F F F F Y Y F F F F F F Y Y F F F F F F Y Y F F F F F F Y Y F F F F F F Y Y F F F F F F Y Y F F F F F F Y Y F F F F F F Y Y F F F F F F Y Y F F F F F F Y Y F F F F F F Y Y F F F F F F Y Y F F F F F F Y Y F F F F F F Y Y F F F F F F Y Y F F F F Al Al Al Al Al Al Al Al Al Al Al Al Al Al Al Al Al Al Al Al Al Al Al Al Al Al Al Al Al Al Al Al Al Al Al Al Al Al Al Al Al Al Al Al Al Al Al Al Al Al Al Al Al Al Al Al Al Al Al Al", "substrate_atoms": 144, "positions_from_the_learned_potential_A": [[-5.91, 4.19, 7.1], [-4.94, 1.01, 7.1], [-4.68, 5.56, 8.37], [-6.17, 2.38, 8.37], [-8.23, 3.32, 8.33], [-6.95, 0.13, 8.33], [-4.89, 1.05, 9.69], [-5.96, 4.24, 9.69], [-8.16, 5.33, 10.52], [-7.03, 2.14, 10.52], [-8.41, 0.84, 11.81], [-6.79, 4.02, 11.81], [-4.71, 3.05, 11.82], [-6.14, 6.23, 11.82], [-7.02, 2.13, 13.1], [-8.17, 5.31, 13.1], [-6.0, 4.24, 13.96], [-4.85, 1.06, 13.96], [-4.61, 5.54, 15.24], [-6.24, 2.35, 15.24], [-8.31, 3.32, 15.24], [-6.88, 0.13, 15.24], [-4.85, 1.06, 16.52], [-6.0, 4.24, 16.52], [-8.17, 5.31, 17.38], [-7.02, 2.13, 17.38], [-8.41, 0.83, 18.66], [-6.78, 4.02, 18.66], [-4.71, 3.05, 18.66], [-6.14, 6.24, 18.66], [-7.02, 2.13, 19.94], [-8.17, 5.31, 19.94], [-6.0, 4.24, 20.8], [-4.85, 1.06, 20.8], [-4.6, 5.53, 22.03], [-6.25, 2.34, 22.06], [-8.32, 3.31, 22.11], [-6.89, 0.14, 22.09], [-4.89, 1.03, 23.39], [-5.98, 4.23, 23.37], [-8.13, 5.32, 24.2], [-7.06, 2.19, 24.33], [-8.41, 0.82, 25.51], [-6.72, 4.11, 25.49], [-4.73, 2.98, 25.61], [-6.12, 6.36, 25.61], [-7.15, 2.41, 26.99], [-8.15, 5.3, 26.67], [-1.57, 4.19, 7.1], [-0.6, 1.01, 7.1], [-0.34, 5.56, 8.37], [-1.83, 2.38, 8.37], [-3.89, 3.32, 8.33], [-2.61, 0.13, 8.33], [-0.55, 1.05, 9.69], [-1.62, 4.24, 9.69], [-3.82, 5.33, 10.52], [-2.69, 2.14, 10.52], [-4.07, 0.84, 11.81], [-2.45, 4.02, 11.81], [-0.37, 3.05, 11.82], [-1.8, 6.23, 11.82], [-2.68, 2.13, 13.1], [-3.83, 5.31, 13.1], [-1.66, 4.24, 13.96], [-0.51, 1.06, 13.96], [-0.27, 5.54, 15.24], [-1.9, 2.35, 15.24], [-3.97, 3.32, 15.24], [-2.54, 0.13, 15.24], [-0.51, 1.06, 16.52], [-1.66, 4.24, 16.52], [-3.83, 5.31, 17.38], [-2.68, 2.13, 17.38], [-4.07, 0.83, 18.66], [-2.44, 4.02, 18.66], [-0.37, 3.05, 18.66], [-1.8, 6.24, 18.66], [-2.68, 2.13, 19.94], [-3.83, 5.31, 19.94], [-1.66, 4.24, 20.8], [-0.51, 1.06, 20.8], [-0.26, 5.52, 22.05], [-1.91, 2.34, 22.02], [-3.98, 3.31, 22.08], [-2.52, 0.12, 22.09], [-0.5, 1.06, 23.37], [-1.63, 4.21, 23.38], [-3.83, 5.28, 24.18], [-2.71, 2.1, 24.15], [-4.0, 0.79, 25.48], [-2.49, 3.96, 25.45], [-0.33, 3.14, 25.61], [-1.75, 6.14, 25.53], [-2.52, 2.05, 26.6], [-3.85, 5.26, 26.66], [-10.25, 4.19, 7.1], [-9.28, 1.01, 7.1], [-9.02, 5.56, 8.37], [-10.51, 2.38, 8.37], [-12.57, 3.32, 8.33], [-11.29, 0.13, 8.33], [-9.23, 1.05, 9.69], [-10.3, 4.24, 9.69], [-12.5, 5.33, 10.52], [-11.37, 2.14, 10.52], [-12.75, 0.84, 11.81], [-11.13, 4.02, 11.81], [-9.05, 3.05, 11.82], [-10.48, 6.23, 11.82], [-11.36, 2.13, 13.1], [-12.51, 5.31, 13.1], [-10.34, 4.24, 13.96], [-9.19, 1.06, 13.96], [-8.95, 5.54, 15.24], [-10.58, 2.35, 15.24], [-12.65, 3.32, 15.24], [-11.22, 0.13, 15.24], [-9.19, 1.06, 16.52], [-10.34, 4.24, 16.52], [-12.51, 5.31, 17.38], [-11.36, 2.13, 17.38], [-12.75, 0.83, 18.66], [-11.12, 4.02, 18.66], [-9.05, 3.05, 18.66], [-10.48, 6.24, 18.66], [-11.36, 2.13, 19.94], [-12.51, 5.31, 19.94], [-10.34, 4.24, 20.8], [-9.19, 1.06, 20.8], [-8.94, 5.52, 22.05], [-10.58, 2.34, 22.06], [-12.63, 3.32, 22.11], [-11.21, 0.13, 22.12], [-9.2, 1.05, 23.4], [-10.34, 4.22, 23.42], [-12.49, 5.34, 24.29], [-11.39, 2.13, 24.31], [-12.82, 0.86, 25.47], [-11.13, 4.03, 25.53], [-9.19, 2.97, 25.65], [-10.47, 6.24, 25.62], [-11.51, 2.02, 26.96], [-12.5, 5.43, 26.92], [-4.15, 6.04, 38.98], [-3.5, 4.13, 36.99], [-4.15, 6.04, 35.01], [-3.51, 4.12, 33.04], [-4.15, 6.01, 31.12], [-3.48, 4.08, 29.21], [-6.75, 0.94, 38.98], [-6.1, 5.4, 36.99], [-6.76, 0.94, 35.01], [-6.11, 5.4, 33.03], [-6.77, 0.93, 31.0], [-6.06, 5.3, 29.14], [-5.45, 3.49, 38.98], [-4.8, 1.58, 36.99], [-5.45, 3.49, 35.01], [-4.82, 1.57, 33.05], [-5.46, 3.43, 31.09], [-4.72, 1.47, 29.16], [-10.66, 6.04, 38.98], [-10.01, 4.13, 36.99], [-10.66, 6.04, 35.01], [-10.01, 4.16, 33.03], [-10.72, 6.06, 31.03], [-9.99, 4.15, 29.15], [-9.36, 2.22, 38.98], [-8.71, 0.31, 36.99], [-9.36, 2.22, 35.01], [-8.71, 0.28, 33.0], [-9.37, 2.25, 31.07], [-8.85, 0.37, 29.17], [-8.06, 4.76, 38.98], [-7.41, 2.85, 36.99], [-8.06, 4.77, 35.01], [-7.42, 2.84, 33.01], [-8.04, 4.75, 31.02], [-7.34, 2.76, 28.89], [-0.24, 0.94, 38.98], [-12.61, 5.4, 36.99], [-0.25, 0.94, 35.01], [-12.6, 5.41, 33.04], [-0.2, 0.96, 31.03], [-12.65, 5.42, 28.89], [-11.96, 3.49, 38.98], [-11.31, 1.58, 36.99], [-11.96, 3.49, 35.01], [-11.3, 1.61, 33.01], [-11.96, 3.52, 31.02], [-11.31, 1.7, 28.89], [-2.85, 2.22, 38.98], [-2.2, 0.31, 36.99], [-2.85, 2.22, 35.01], [-2.19, 0.31, 33.06], [-2.84, 2.18, 31.14], [-2.14, 0.28, 29.18], [-1.55, 4.76, 38.98], [-0.9, 2.85, 36.99], [-1.55, 4.77, 35.01], [-0.88, 2.83, 33.05], [-1.53, 4.79, 31.15], [-0.96, 2.94, 29.19]], "relaxed_positions_A": [[-5.91, 4.19, 7.1], [-4.94, 1.01, 7.1], [-4.68, 5.56, 8.37], [-6.17, 2.38, 8.37], [-8.23, 3.32, 8.33], [-6.95, 0.13, 8.33], [-4.89, 1.05, 9.69], [-5.96, 4.24, 9.69], [-8.16, 5.33, 10.52], [-7.03, 2.14, 10.52], [-8.41, 0.84, 11.81], [-6.79, 4.02, 11.81], [-4.71, 3.05, 11.82], [-6.14, 6.23, 11.82], [-7.02, 2.13, 13.1], [-8.17, 5.31, 13.1], [-6.0, 4.24, 13.96], [-4.85, 1.06, 13.96], [-4.61, 5.54, 15.24], [-6.24, 2.35, 15.24], [-8.31, 3.32, 15.24], [-6.88, 0.13, 15.24], [-4.85, 1.06, 16.52], [-6.0, 4.24, 16.52], [-8.17, 5.31, 17.38], [-7.02, 2.13, 17.38], [-8.41, 0.83, 18.66], [-6.78, 4.02, 18.66], [-4.71, 3.05, 18.66], [-6.14, 6.24, 18.66], [-7.02, 2.13, 19.94], [-8.17, 5.31, 19.94], [-6.0, 4.24, 20.8], [-4.85, 1.06, 20.8], [-4.62, 5.54, 22.05], [-6.25, 2.35, 22.09], [-8.31, 3.32, 22.08], [-6.9, 0.15, 22.05], [-4.9, 1.04, 23.37], [-5.98, 4.24, 23.36], [-8.1, 5.33, 24.16], [-7.07, 2.2, 24.29], [-8.41, 0.82, 25.54], [-6.72, 4.1, 25.5], [-4.73, 2.97, 25.54], [-6.14, 6.36, 25.56], [-7.17, 2.39, 26.93], [-8.2, 5.26, 26.6], [-1.57, 4.19, 7.1], [-0.6, 1.01, 7.1], [-0.34, 5.56, 8.37], [-1.83, 2.38, 8.37], [-3.89, 3.32, 8.33], [-2.61, 0.13, 8.33], [-0.55, 1.05, 9.69], [-1.62, 4.24, 9.69], [-3.82, 5.33, 10.52], [-2.69, 2.14, 10.52], [-4.07, 0.84, 11.81], [-2.45, 4.02, 11.81], [-0.37, 3.05, 11.82], [-1.8, 6.23, 11.82], [-2.68, 2.13, 13.1], [-3.83, 5.31, 13.1], [-1.66, 4.24, 13.96], [-0.51, 1.06, 13.96], [-0.27, 5.54, 15.24], [-1.9, 2.35, 15.24], [-3.97, 3.32, 15.24], [-2.54, 0.13, 15.24], [-0.51, 1.06, 16.52], [-1.66, 4.24, 16.52], [-3.83, 5.31, 17.38], [-2.68, 2.13, 17.38], [-4.07, 0.83, 18.66], [-2.44, 4.02, 18.66], [-0.37, 3.05, 18.66], [-1.8, 6.24, 18.66], [-2.68, 2.13, 19.94], [-3.83, 5.31, 19.94], [-1.66, 4.24, 20.8], [-0.51, 1.06, 20.8], [-0.27, 5.53, 22.08], [-1.9, 2.35, 22.05], [-3.97, 3.32, 22.04], [-2.53, 0.13, 22.06], [-0.52, 1.06, 23.36], [-1.63, 4.22, 23.36], [-3.8, 5.29, 24.13], [-2.73, 2.11, 24.11], [-4.0, 0.78, 25.5], [-2.49, 3.95, 25.47], [-0.34, 3.13, 25.55], [-1.76, 6.13, 25.49], [-2.51, 2.03, 26.54], [-3.9, 5.24, 26.58], [-10.25, 4.19, 7.1], [-9.28, 1.01, 7.1], [-9.02, 5.56, 8.37], [-10.51, 2.38, 8.37], [-12.57, 3.32, 8.33], [-11.29, 0.13, 8.33], [-9.23, 1.05, 9.69], [-10.3, 4.24, 9.69], [-12.5, 5.33, 10.52], [-11.37, 2.14, 10.52], [-12.75, 0.84, 11.81], [-11.13, 4.02, 11.81], [-9.05, 3.05, 11.82], [-10.48, 6.23, 11.82], [-11.36, 2.13, 13.1], [-12.51, 5.31, 13.1], [-10.34, 4.24, 13.96], [-9.19, 1.06, 13.96], [-8.95, 5.54, 15.24], [-10.58, 2.35, 15.24], [-12.65, 3.32, 15.24], [-11.22, 0.13, 15.24], [-9.19, 1.06, 16.52], [-10.34, 4.24, 16.52], [-12.51, 5.31, 17.38], [-11.36, 2.13, 17.38], [-12.75, 0.83, 18.66], [-11.12, 4.02, 18.66], [-9.05, 3.05, 18.66], [-10.48, 6.24, 18.66], [-11.36, 2.13, 19.94], [-12.51, 5.31, 19.94], [-10.34, 4.24, 20.8], [-9.19, 1.06, 20.8], [-8.96, 5.54, 22.08], [-10.57, 2.36, 22.1], [-12.63, 3.33, 22.07], [-11.23, 0.14, 22.09], [-9.2, 1.06, 23.38], [-10.34, 4.24, 23.4], [-12.48, 5.34, 24.26], [-11.4, 2.13, 24.27], [-12.81, 0.85, 25.49], [-11.13, 4.02, 25.57], [-9.21, 2.95, 25.56], [-10.47, 6.24, 25.55], [-11.47, 2.03, 26.9], [-12.5, 5.41, 26.89], [-4.13, 6.02, 38.97], [-3.48, 4.11, 36.98], [-4.13, 6.02, 35.01], [-3.48, 4.11, 33.05], [-4.14, 6.0, 31.11], [-3.46, 4.1, 29.21], [-6.73, 0.93, 38.97], [-6.08, 5.39, 36.98], [-6.74, 0.93, 35.01], [-6.1, 5.39, 33.03], [-6.75, 0.92, 31.02], [-6.07, 5.3, 29.13], [-5.43, 3.48, 38.97], [-4.78, 1.57, 36.98], [-5.43, 3.48, 35.01], [-4.8, 1.56, 33.05], [-5.45, 3.43, 31.09], [-4.71, 1.5, 29.14], [-10.64, 6.02, 38.97], [-9.99, 4.11, 36.98], [-10.64, 6.02, 35.01], [-10.0, 4.13, 33.03], [-10.68, 6.05, 31.04], [-9.96, 4.14, 29.12], [-9.34, 2.2, 38.97], [-8.69, 0.29, 36.98], [-9.34, 2.2, 35.01], [-8.69, 0.28, 33.02], [-9.35, 2.22, 31.06], [-8.8, 0.35, 29.15], [-8.04, 4.75, 38.97], [-7.39, 2.84, 36.98], [-8.04, 4.75, 35.01], [-7.4, 2.83, 33.02], [-8.03, 4.73, 31.04], [-7.33, 2.75, 28.89], [-0.23, 0.93, 38.97], [-12.59, 5.39, 36.98], [-0.23, 0.93, 35.01], [-12.58, 5.39, 33.04], [-0.19, 0.94, 31.06], [-12.59, 5.42, 28.92], [-11.94, 3.48, 38.97], [-11.29, 1.57, 36.98], [-11.94, 3.48, 35.01], [-11.28, 1.59, 33.02], [-11.94, 3.5, 31.03], [-11.3, 1.68, 28.91], [-2.83, 2.2, 38.97], [-2.18, 0.29, 36.98], [-2.83, 2.2, 35.01], [-2.17, 0.29, 33.06], [-2.82, 2.18, 31.12], [-2.12, 0.27, 29.18], [-1.53, 4.75, 38.97], [-0.88, 2.84, 36.98], [-1.53, 4.75, 35.01], [-0.86, 2.83, 33.05], [-1.49, 4.77, 31.13], [-0.93, 2.89, 29.17]], "largest_force_eV_per_A": 0.045}, "notes_on_the_results": {"known_limit": "Against measurements of liquid metals on crystals with a gap, this method's works of separation did worse than predicting no change. They are those of ideal, clean faces, and can be many times the measured ones, above all on diamond, SiC and nitrides. "}, "run_times": ["structure search with the learned potential PET-MAD and D3 (204 atoms): 415 s on 16 vCPUs (AMD EPYC).", "r²SCAN+rVV10 potentials and edges of a bulk crystal in our DFT code (16 atoms): 5 s on 16 vCPUs (AMD EPYC).", "HSE06 band edges of a bulk crystal in our DFT code (16 atoms): 9 s on 16 vCPUs (Intel Xeon).", "r²SCAN+rVV10 relaxation of a slab in our DFT code, 3 runs (60 to 204 atoms): 32 to 700 s each on 16 vCPUs (AMD EPYC).", "r²SCAN+rVV10 single point of a slab in our DFT code (204 atoms): 306 s on 60 vCPUs (AMD EPYC).", "r²SCAN+rVV10 single point of a slab in our DFT code, 2 runs (60 to 144 atoms): 39 to 222 s each on 16 vCPUs (AMD EPYC, Intel Xeon)."]}